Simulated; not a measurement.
{"formula": "LuCmV2O8", "space_group": "I-4m2", "property": "orbital make-up of the electronic states", "method": {"name": "r²SCAN, with Löwdin's projections of the states", "program": "our DFT code", "known_error": "In our tests on 61 crystals, our DFT code and VASP agreed within 0.05 eV on a centre and 1 point on a share nine times in ten, but another choice of orbitals often changes a share by 10 to 60% of itself, and typically moves a centre by 0.1 eV, or by 0.3 for an early metal's d and 0.7 for a metal's p."}, "notes": ["Our DFT code projects the states on free atoms' orbitals, made orthogonal by Löwdin's method, and our own script averages over energy, so counts and shares are approximate.", "A shell's centre is the mean energy of the middle 80% of its filled states, over all its element's atoms, and its marks are the means around their 10% and 90% points. Its count includes its share of the bonds, so a formally empty shell has one too.", "What a shell has below the lowest energy that is counted, as in the 2s bands of N, O and F, is left out, so its count can be short.", "Energies are from the valence-band top, and states are counted down to −12 eV. A shell may have gaps between its marks, so its centre is a mean and needn't be a level. Weight in a distant band can pull a mark far out, and the centre too.", "In reality the 5f states of Cm are much changed by spin–orbit coupling and by correlation, which are left out, so their figures are only a rough guide.", "The shares of the highest filled and the lowest empty state are means over any states that are degenerate with them. Those within 0.3 eV can differ, since a flatter band nearby can outweigh that state.", "The rest of the states lies in shells that aren't named, such as most elements' outer s, or in no orbital, as between the atoms. Most metals' empty p shells aren't projected on, so their neighbours' counts and shares take in part of that weight.", "The d shells of Lu and Cm are wide enough to take in part of the neighbours' states, so their weight in the filled states can be too high.", "r²SCAN puts Lu's filled 4f levels too high, so their centre is too shallow.", "These states are calculated without spin–orbit coupling, which would split Lu 4f.", "The remaining notes are on the crystal's structure and ground state.", "Nearly all the compounds of Cm from which the hull is built are copies of like elements' compounds, so a missing competing phase is likelier than usual.", "The gap in r²SCAN is typically 20 to 30% too narrow, by our tests.", "With spin–orbit coupling a gap in r²SCAN is usually too narrow, so it needn't be nearer the real one than the gap without.", "r²SCAN can choose the wrong magnetic order, or give one to a crystal that really has none."], "caution": "The crystal's structure or ground state is in some doubt; see the notes after the results.", "structure": {"cell": {"a": 7.163, "c": 6.307}, "sites": [["Lu", "2a", 0, 0, 0], ["Cm", "2c", 0, 0.5, 0.25], ["V", "2b", 0, 0, 0.5], ["V", "2d", 0, 0.5, 0.75], ["O", "8i", 0.1798, 0, 0.6773], ["O", "8i", 0.312, 0, 0.0822]], "relaxed_in": "r²SCAN", "starting_structure": "a guess, made by putting other elements into another crystal's structure, with its cell estimated from like compounds, by learned potentials and a fit to DFT's volumes"}, "values": {"filled_shells": {"Lu 5d": {"electrons_per_atom": 1.1, "centre_eV": -3.54, "lower_mark_eV": -4.7, "upper_mark_eV": -1.9}, "Lu 4f": {"electrons_per_atom": 14.0, "centre_eV": -2.68, "lower_mark_eV": -3.1, "upper_mark_eV": -2.2}, "Cm 6d": {"electrons_per_atom": 1.1, "centre_eV": -3.53, "lower_mark_eV": -4.8, "upper_mark_eV": -1.8}, "Cm 5f": {"electrons_per_atom": 7.1, "centre_eV": -0.46, "lower_mark_eV": -2.2, "upper_mark_eV": -0.1}, "V 3d": {"electrons_per_atom": 2.9, "centre_eV": -3.94, "lower_mark_eV": -4.8, "upper_mark_eV": -2.6}, "O 2p": {"electrons_per_atom": 4.8, "centre_eV": -2.92, "lower_mark_eV": -4.6, "upper_mark_eV": -1.4}}, "shares_within_0.3_eV_of_the_valence_band_top_percent": {"Cm 5f": 78, "O 2p": 18, "V 3d": 1, "Cm 6d": 1, "the rest": 1}, "shares_within_0.3_eV_of_the_conduction_band_bottom_percent": {"V 3d": 70, "O 2p": 12, "Lu 5d": 9, "Cm 6d": 8, "the rest": 1}, "shares_of_the_highest_filled_state_percent": {"Cm 5f": 75, "O 2p": 21, "V 3d": 1, "Cm 6d": 1, "the rest": 1}, "shares_of_the_lowest_empty_state_percent": {"V 3d": 72, "Cm 6d": 11, "Lu 5d": 10, "O 2p": 7}, "other_spins_edge_below_the_valence_band_top_eV": 0.97, "other_spins_edge_above_the_conduction_band_bottom_eV": 0.1, "top_and_bottom_have_opposite_spins": false}, "ground_state": {"method": "r²SCAN", "program": "our DFT code", "energy_above_hull_meV_per_atom": 12, "magnetic_order": "ferromagnetic", "kind_of_order_is_decided_in_this_method": false}, "notes_on_the_results": {"notes": ["The remaining notes are on the crystal's structure and ground state.", "The magnetic order is undecided, since the lowest states are too close to rank with confidence.", "The gap depends on the order: in r²SCAN and on the same k-points, another state, with opposed spins and no net moment, has a gap that is 0.11 eV wider."]}, "run_times": {"this_property": ["Our DFT code, r²SCAN single point with density of states (12 atoms, 6×6×6 k-mesh, 12×12×12 k-mesh for the density of states, spin-polarised): 1.8 min on 16 vCPUs (Intel Xeon)."]}}